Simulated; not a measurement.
{"formula": "MgSb2H4F16", "space_group": "P-1", "property": "orbital make-up of the electronic states", "method": {"name": "r²SCAN+rVV10, with Löwdin's projections of the states", "program": "our DFT code", "known_error": "In our tests on 61 crystals, our DFT code and VASP agreed within 0.05 eV on a centre and 1 point on a share nine times in ten, but another choice of orbitals often changes a share by 10 to 60% of itself, and typically moves a centre by 0.1 eV, or by 0.3 for an early metal's d and 0.7 for a metal's p."}, "notes": ["Our DFT code projects the states on free atoms' orbitals, made orthogonal by Löwdin's method, and our own script averages over energy, so counts and shares are approximate.", "A shell's centre is the mean energy of the middle 80% of its filled states, over all its element's atoms, and its marks are the means around their 10% and 90% points. Its count includes its share of the bonds, so a formally empty shell has one too.", "What a shell has below the lowest energy that is counted, as in the 2s bands of N, O and F, is left out, so its count can be short.", "Energies are from the valence-band top, and states are counted down to −12 eV, or −17 for Sb 5s. A shell may have gaps between its marks, so its centre is a mean and needn't be a level. Weight in a distant band can pull a mark far out, and the centre too.", "The shares of the highest filled and the lowest empty state are means over any states that are degenerate with them. Those within 0.3 eV can differ, since a flatter band nearby can outweigh that state.", "The rest of the states lies in shells that aren't named, such as most elements' outer s, or in no orbital, as between the atoms. Most metals' empty p shells aren't projected on, so their neighbours' counts and shares take in part of that weight.", "These states are calculated without spin–orbit coupling, which would split Sb 5p.", "The remaining notes are on the crystal's structure and ground state.", "The gap of a halide in r²SCAN+rVV10 is typically 25 to 35% too narrow, by our tests."], "structure": {"cell": {"a": 4.988, "b": 5.87, "c": 8.977, "alpha": 89.82, "beta": 91.4, "gamma": 91.02}, "sites": [["Mg", "1a", 0, 0, 0], ["Sb", "2i", 0.4823, 0.7401, 0.7431], ["H", "2i", 0.021, 0.7471, 0.4598], ["H", "2i", 0.0513, 0.7455, 0.2348], ["F", "2i", 0.0934, 0.2491, 0.6268], ["F", "2i", 0.1291, 0.7598, 0.136], ["F", "2i", 0.1681, 0.7433, 0.6189], ["F", "2i", 0.2128, 0.2305, 0.1194], ["F", "2i", 0.3112, 0.9616, 0.869], ["F", "2i", 0.3313, 0.5169, 0.8645], ["F", "2i", 0.3424, 0.4768, 0.3686], ["F", "2i", 0.368, 0.0181, 0.3636]], "relaxed_in": "r²SCAN+rVV10", "starting_structure": "a guess, made by putting other elements into another crystal's structure, and relaxing or resizing it with learned potentials"}, "values": {"filled_shells": {"Sb 5s": {"electrons_per_atom": 0.6, "centre_eV": -6.85, "lower_mark_eV": -7.0, "upper_mark_eV": -5.9}, "Sb 5p": {"electrons_per_atom": 0.8, "centre_eV": -3.5, "lower_mark_eV": -4.4, "upper_mark_eV": -1.7}, "H 1s": {"electrons_per_atom": 0.3, "centre_eV": -5.36, "lower_mark_eV": -6.0, "upper_mark_eV": -3.8}, "F 2p": {"electrons_per_atom": 5.6, "centre_eV": -1.57, "lower_mark_eV": -4.5, "upper_mark_eV": -0.3}}, "shares_within_0.3_eV_of_the_valence_band_top_percent": {"F 2p": 99}, "shares_within_0.3_eV_of_the_conduction_band_bottom_percent": {"Sb 5s": 47, "F 2p": 31, "H 1s": 5, "the rest": 17}, "shares_of_the_highest_filled_state_percent": {"F 2p": 100}, "shares_of_the_lowest_empty_state_percent": {"Sb 5s": 45, "F 2p": 29, "H 1s": 7, "the rest": 20}}, "ground_state": {"method": "r²SCAN+rVV10", "program": "our DFT code", "energy_above_hull_meV_per_atom": 0, "magnetic_order": "none"}, "run_times": {"this_property": ["Our DFT code, r²SCAN+rVV10 single point with density of states (23 atoms, 75 k-points, 770-point k-mesh for the density of states): 84 s on 16 vCPUs (Intel Xeon)."]}}